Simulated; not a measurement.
{"material": "P6₃/mmc Re(10-10) on P-1 HfZrO₄(110) [baddeleyite (110)]", "family": "metals on semiconductors and insulators", "design": {"substrate": "HfZrO4", "film": "Re", "fit": 1}, "method": "One abrupt interface between two stoichiometric slabs in vacuum, at 0 K, with the film strained to the substrate. Indices are on the axes of each space group's standard setting. Each crystal was relaxed beforehand in r²SCAN+rVV10 in VASP. The learned potential PET-MAD ranked its faces and endings, and with D3 chose the arrangement, and but for magnetic metals and some other magnets set the film's thinning and inner displacements and each slab's far face, which DFT holds as they are. r²SCAN+rVV10 in our DFT code (PAW, 480 eV, dipole correction) relaxed up to 6 Å on each side of the interface, and the same atoms of each slab alone, for up to three pairs of endings. The values are those of the pair with the highest work of separation less the cost of its two cuts, which is the potential's less what the bare slabs gain in DFT. Band edges are those of the unstrained bulk crystals in HSE06, plus any spin–orbit shift from r²SCAN in VASP, lined up by the atoms' potentials in each slab's middle, and followed to the interface along any field there.", "check_against_measurements": {"summary": "The barriers were compared with published measurements on 249 pairs, whatever face was measured and with a pair's two barriers related by its measured gap, and were 0.45 eV off for electrons and 0.53 for holes (root mean square), with the largest misses on wide gaps. Their differences between two substrates under one metal beat predicting none, though for electrons only narrowly without the gaps of over 5 eV, but those between two metals on one substrate didn't: they were 0.44 eV off against 0.38, though 70% of those measured at 0.2 eV or more had the right sign. The works were compared with those of 62 pairs, mostly from liquid drops on ceramics or glass and then raised by 28% (the median by which the solid metals' calculated surface energies exceed their liquids' measured surface tensions), and were 0.76 J/m² too high on average, most of all on nitrides, SiC and diamond, and their differences were worse than predicting none (1.04 against 0.54 J/m²). The dipole is unchecked. Where two metals' barriers were calculated to differ by 0.65 eV or more, the measured difference was typically a third of that, so a ranking of metals is the calculation's, and may not hold in real contacts. The 25 electron barriers that were calculated at 0.6 eV or less, with 1.5 eV or more for holes, were 0.5 eV too low on average. About a fifth of the library was added after this comparison: most of its magnets, ordered alloys and semimetals, every crystal of over 24 atoms, and those with Pr, Nd or a noble gas. Eleven electron barriers with those metals, seven of them Cr's, were then 0.77 eV off, or 0.43 without Cr on BN, which was 2.2 eV too low. Three more were stopped unfinished.", "properties": {"electron barrier": {"bar": "missed, with an error in a change of substrate of 0.63 eV, against a bar of 0.40 and 1.31 for predicting no change", "least_change_taken_as_resolved": "0.65 eV"}, "hole barrier": {"bar": "missed, with an error in a change of substrate of 0.80 eV, against a bar of 0.40 and 1.71 for predicting no change", "least_change_taken_as_resolved": "0.8 eV"}}, "failed": {"a barrier's change between two metals on one substrate": "an error of 0.44 eV, against a bar of 0.40 and 0.38 for predicting no change", "work of separation": "an error in a change of 1.04 J/m², against a bar of 0.45 and 0.54 for predicting no change"}}, "known_limit": "Against measurements of liquid metals on crystals with a gap, this method's works of separation did worse than predicting no change. They are those of ideal, clean faces, and can be many times the measured ones, above all on diamond, SiC and nitrides.", "warnings": ["HfZrO₄ is a small ordered cell, which stands for a crystal whose mixed atoms are usually disordered. Its gap and band edges may differ from a random one's by a few tenths of an eV.", "Nothing tests how far the two crystals would react in time, or whether this interface could be grown. Other faces, endings or oxygen contents can give very different values."], "substrate": {"formula": "HfZrO4", "space_group": "P-1", "lattice_lengths_A": [5.118, 5.194, 5.295], "face": "(110)", "cells_in_the_ending": 1, "outer_planes_before_relaxing": "ZrO₃, Hf at 0.5 Å, O at 0.8 Å, O at 1.5 Å", "on_the_relaxed_bare_face": "each element's outermost atom lies at a depth of 0.0 Å for O, 0.4 Å for Zr and 0.5 Å for Hf", "hse06_gap_eV": 5.37, "r2scan_rvv10_gap_without_spin_orbit_coupling_eV": 4.29, "spin_orbit_coupling_included": true, "bare_ionisation_energy_eV": 6.95, "bare_electron_affinity_eV": 1.58}, "film": {"formula": "Re", "space_group": "P6_3/mmc", "lattice_lengths_A": [2.751, 2.751, 4.448], "face": "(10-10)", "cells_in_the_ending": 1, "outer_planes_before_relaxing": "Re, Re at 0.8 Å, Re at 2.4 Å", "note": "The lattice lengths are the unstrained crystal's, and the bare levels the strained film's.", "bare_work_function_eV": 4.81}, "fit": "3 cells of Re(10-10) on 1 of HfZrO₄(110), with [1-213] along [001], in 38.3 Å² and 90 atoms; the film is strained by +3.3% and +1.1% in the plane and −1.2% along its normal", "values": {"electron_barrier_eV": 1.83, "hole_barrier_eV": 3.54, "work_of_separation_J_per_m2": 2.03, "shortest_distance_across_A": 1.96, "interface_dipole_eV": 1.4}, "standard_errors": {}, "definitions": {"electron_barrier_eV": "The substrate's conduction edge less the Fermi level.", "hole_barrier_eV": "The Fermi level less the substrate's valence edge.", "work_of_separation_J_per_m2": "The energy to part the interface into two relaxed slabs, with the film still strained.", "shortest_distance_across_A": "The shortest distance between an atom of the substrate and one of the film.", "interface_dipole_eV": "How far joining raises the film's levels against the substrate's, from where a common vacuum level puts them."}, "search": ["the learned potential PET-MAD, with D3's dispersion, relaxed 32 placings, and has a work of separation of 2.19 J/m² for this one", "HfZrO₄ ends, before relaxing and in one cell of its face, in ZrO₃, Hf at 0.5 Å, O at 0.8 Å, O at 1.5 Å", "Re ends, before relaxing and in one cell of its face, in Re, Re at 0.8 Å, Re at 2.4 Å", "HfZrO₄'s indices are on its ordered cell's axes, and its (110) is the (110) face of its parent baddeleyite"], "other_endings": [], "bonding": "shortest distance across 1.96 Å (Re–O, the film's atom first); contacts within 1.17 times their covalent radii and 0.7 Å of both atoms' shortest: Re–O 5.2 per nm² at 1.96–2.02 Å, Re–Zr 2.6 per nm² at 2.81 Å, Re–Hf 2.6 per nm² at 3.05 Å", "structure": {"cell_A": [[5.295, 0.0, 0.0], [0.821, 7.237, 0.0], [0.0, 0.0, 43.2]], "symbols": "O O O Zr Hf O O Hf Zr O O O O O O Zr Hf O O Hf Zr O O O O O O Zr Hf O O Hf Zr O O O O O O Zr Hf O O Hf Zr O O O O O O Zr Hf O O Hf Zr O O O Re Re Re Re Re Re Re Re Re Re Re Re Re Re Re Re Re Re Re Re Re Re Re Re Re Re Re Re Re Re", "substrate_atoms": 60, "positions_from_the_learned_potential_A": [[2.57, 4.17, 7.42], [5.08, 4.26, 7.47], [2.28, 7.14, 7.55], [3.9, 2.58, 7.78], [3.81, 5.89, 7.93], [4.04, 0.48, 7.75], [0.28, 2.27, 8.9], [1.25, 4.07, 9.05], [0.43, 0.23, 9.18], [2.9, 2.7, 9.44], [5.28, 5.78, 9.51], [2.65, 5.69, 9.62], [1.61, 0.66, 10.98], [4.25, 0.75, 11.05], [1.25, 3.63, 11.13], [3.89, 6.22, 11.29], [2.96, 2.38, 11.48], [3.89, 4.19, 11.72], [5.63, 5.94, 12.44], [0.4, 0.52, 12.75], [5.63, 3.95, 12.94], [2.97, 6.56, 13.06], [4.4, 2.16, 13.16], [1.75, 2.22, 13.21], [1.61, 4.41, 14.61], [4.26, 4.47, 14.66], [0.39, 0.07, 14.76], [3.03, 2.68, 14.88], [2.96, 6.11, 15.06], [3.02, 0.68, 15.37], [4.8, 2.43, 16.07], [5.68, 4.24, 16.38], [4.79, 0.43, 16.57], [2.14, 3.04, 16.69], [4.38, 5.88, 16.78], [1.74, 5.94, 16.83], [0.78, 0.89, 18.24], [3.43, 0.95, 18.28], [5.67, 3.79, 18.38], [3.02, 6.4, 18.5], [2.13, 2.59, 18.69], [3.01, 4.4, 19.0], [4.79, 6.14, 19.68], [4.84, 0.74, 19.97], [4.77, 4.16, 20.18], [2.13, 6.76, 20.33], [3.54, 2.37, 20.47], [0.91, 2.44, 20.48], [0.75, 4.59, 21.86], [3.43, 4.62, 21.94], [4.78, 0.25, 21.93], [2.18, 2.94, 22.12], [2.04, 6.27, 22.3], [2.03, 0.93, 22.66], [4.08, 2.54, 23.6], [4.92, 4.41, 23.79], [3.76, 0.48, 23.67], [1.62, 3.7, 24.0], [3.42, 5.94, 24.1], [0.76, 6.28, 23.99], [5.09, 4.47, 35.78], [3.94, 2.06, 35.18], [0.55, 3.26, 33.61], [4.69, 0.85, 32.83], [5.1, 4.47, 31.23], [3.92, 2.05, 30.47], [0.55, 3.25, 28.89], [4.64, 0.85, 28.1], [5.11, 4.48, 26.67], [4.04, 2.17, 25.84], [3.6, 6.88, 35.78], [2.45, 4.47, 35.18], [4.35, 5.67, 33.61], [3.19, 3.26, 32.83], [3.6, 6.88, 31.23], [2.45, 4.46, 30.48], [4.35, 5.71, 28.9], [3.18, 3.28, 28.09], [3.65, 6.85, 26.52], [2.44, 4.46, 25.77], [1.29, 2.06, 35.78], [0.96, 6.89, 35.18], [2.04, 0.85, 33.61], [1.7, 5.67, 32.83], [1.29, 2.06, 31.23], [0.97, 6.89, 30.48], [2.05, 0.86, 28.84], [1.71, 5.67, 28.12], [1.36, 2.05, 26.56], [1.05, 6.89, 25.93]], "relaxed_positions_A": [[2.57, 4.17, 7.42], [5.08, 4.26, 7.47], [2.28, 7.14, 7.55], [3.9, 2.58, 7.78], [3.81, 5.89, 7.93], [4.04, 0.48, 7.75], [0.28, 2.27, 8.9], [1.25, 4.07, 9.05], [0.43, 0.23, 9.18], [2.9, 2.7, 9.44], [5.28, 5.78, 9.51], [2.65, 5.69, 9.62], [1.61, 0.66, 10.98], [4.25, 0.75, 11.05], [1.25, 3.63, 11.13], [3.89, 6.22, 11.29], [2.96, 2.38, 11.48], [3.89, 4.19, 11.72], [5.63, 5.94, 12.44], [0.4, 0.52, 12.75], [5.63, 3.95, 12.94], [2.97, 6.56, 13.06], [4.4, 2.16, 13.16], [1.75, 2.22, 13.21], [1.61, 4.41, 14.61], [4.26, 4.47, 14.66], [0.39, 0.07, 14.76], [3.03, 2.68, 14.88], [2.96, 6.11, 15.06], [3.02, 0.68, 15.37], [4.8, 2.43, 16.07], [5.68, 4.24, 16.38], [4.79, 0.43, 16.57], [2.14, 3.04, 16.69], [4.38, 5.88, 16.78], [1.74, 5.94, 16.83], [0.78, 0.89, 18.24], [3.43, 0.95, 18.28], [5.67, 3.79, 18.38], [3.02, 6.4, 18.5], [2.13, 2.59, 18.69], [3.01, 4.4, 19.0], [4.82, 6.14, 19.66], [4.85, 0.73, 19.99], [4.77, 4.15, 20.2], [2.17, 6.79, 20.33], [3.53, 2.35, 20.43], [0.9, 2.46, 20.47], [0.72, 4.6, 21.93], [3.38, 4.64, 21.83], [4.8, 0.24, 21.94], [2.19, 2.93, 22.12], [2.08, 6.29, 22.32], [2.05, 0.97, 22.69], [4.06, 2.61, 23.36], [4.85, 4.44, 23.75], [3.83, 0.55, 23.7], [1.59, 3.68, 24.06], [3.54, 6.03, 23.85], [0.8, 6.28, 24.07], [4.87, 4.1, 36.0], [3.71, 1.7, 35.4], [0.32, 2.9, 33.83], [4.46, 0.48, 33.05], [4.87, 4.1, 31.45], [3.71, 1.68, 30.71], [0.3, 2.9, 29.1], [4.46, 0.47, 28.34], [4.85, 4.13, 26.78], [3.73, 1.83, 26.2], [3.37, 6.52, 36.0], [2.22, 4.11, 35.4], [4.12, 5.31, 33.83], [2.97, 2.9, 33.05], [3.38, 6.52, 31.45], [2.21, 4.11, 30.7], [4.12, 5.31, 29.11], [2.95, 2.91, 28.41], [3.38, 6.48, 26.76], [2.09, 3.96, 25.93], [1.06, 1.69, 36.0], [0.73, 6.52, 35.4], [1.81, 0.48, 33.83], [1.47, 5.31, 33.05], [1.06, 1.69, 31.45], [0.73, 6.52, 30.68], [1.82, 0.49, 29.09], [1.5, 5.31, 28.35], [1.12, 1.65, 26.81], [0.86, 6.53, 26.08]], "largest_force_eV_per_A": 0.047}, "run_times": ["structure search with the learned potential PET-MAD and D3 (90 atoms): 130 s on 16 vCPUs (AMD EPYC).", "r²SCAN+rVV10 potentials and edges of a bulk crystal in our DFT code (12 atoms): 6 s on 16 vCPUs (AMD EPYC).", "HSE06 band edges of a bulk crystal in our DFT code (12 atoms): 9 s on 16 vCPUs (AMD EPYC).", "r²SCAN+rVV10 relaxation of a slab in our DFT code, 4 runs (30 to 90 atoms): 58 to 704 s each on 16 vCPUs (Intel Xeon).", "r²SCAN+rVV10 single point of a slab in our DFT code, 3 runs (30 to 90 atoms): 48 to 317 s each on 16 vCPUs (Intel Xeon)."]}